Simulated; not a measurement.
{"material": "I-42d CuAlTe₂(110) on Pnma La₂S₃(101)", "family": "junctions of semiconductors and insulators", "design": {"substrate": "La2S3", "film": "CuAlTe2", "fit": 1}, "method": "Our DFT code. r²SCAN+rVV10 with PAW at 480 eV and a dipole correction, on two stoichiometric slabs that meet at one interface, in vacuum. A metal's slab is about 12 Å thick, and another's about 18 to 22 Å, or less in the densest crystals. The learned potential PET-MAD, with D3, thins the strained film, relaxes each slab's far face, and searches the placings of a few stored endings. It moves a magnetic metal, and some other magnets, only as a whole, and those thin as a usual metal does. For up to three pairs of endings, DFT then relaxes up to 6 Å on each side of the interface, with the rest of the film rigid, and the same atoms of each slab alone. The values are those of the pair with the highest work of separation less the cost of its two cuts, which is the potential's less what the bare slabs gain in DFT. Band edges are the unstrained bulk crystals' in HSE06, plus spin–orbit shifts from r²SCAN in VASP where an element is as heavy as Cu (in a magnet, only with Se, Br, Te or I). They are lined up by the atoms' potentials in each slab's middle, and followed to the interface along any field there. Where a metal's carriers enter r²SCAN's own bands, they are read just behind the relaxed atoms. The crystals were relaxed once beforehand in VASP's r²SCAN+rVV10, and PET-MAD ranked their faces.", "check_against_measurements": {"summary": "The valence offsets were compared with published measurements on 103 pairs, whatever face was measured, and the conduction offsets on 40, many of them derived from measured gaps. They were 0.91 and 0.93 eV off (root mean square). Half of the valence offsets were within 0.38 eV, but 19 missed by over 1 eV, and the worst by 3.9 eV. Sorted afterwards, those with a face that is said to be made neutral by a partly filled plane, or with a warning of a field, did no better than predicting no change, and those with a gap of over 6 eV were about 1.2 eV off. The work and the dipole are unchecked. About a fifth of the library was added after this comparison: most of its magnets, ordered alloys and semimetals, every crystal of over 24 atoms, and those with Pr, Nd or a noble gas.", "properties": {"valence offset": {"bar": "missed, with a mean error in a change of 0.92 eV, against a bar of 0.35 and 1.76 for predicting no change", "least_change_taken_as_resolved": "0.95 eV"}, "conduction offset": {"bar": "missed, with a mean error in a change of 0.70 eV, against a bar of 0.35 and 1.42 for predicting no change", "least_change_taken_as_resolved": "0.95 eV"}}}, "known_limit": "Our DFT code often warns that a k-mesh, which is shifted off Γ, lacks the crystal's symmetry. For 107 bulk crystals with that warning, the HSE06 gaps were within 0.1 eV of VASP's. Its effect on the slabs is untested.", "no_result": "The band edges of bulk La₂S₃ couldn't be calculated, so no DFT was run on the interface. The electrons did not reach self-consistency.", "run_times": ["r²SCAN+rVV10 potentials and edges of a bulk crystal in our DFT code, 2 runs (8 to 20 atoms): 8 to 9 s each on 16 vCPUs (AMD EPYC).", "HSE06 band edges of a bulk crystal in our DFT code (20 atoms): 6 s on 60 vCPUs (AMD EPYC).", "HSE06 band edges of a bulk crystal in our DFT code (8 atoms): 17 s on 16 vCPUs (AMD EPYC).", "structure search with the learned potential PET-MAD and D3 (268 atoms): 517 s on 16 vCPUs (AMD EPYC)."]}